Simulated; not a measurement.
{"formula": "Sr3Sc2TeO9", "space_group": "P-3m1", "property": "band gap", "method": {"name": "HSE06, without phonons or spin–orbit coupling, but for the values that name the coupling", "program": "dft"}, "notes": ["The change that spin–orbit coupling makes to the gap is from HSE06 made self-consistent with it."], "structure": {"cell": {"a": 5.71, "c": 7.01}, "sites": [["Sr", "1a", 0, 0, 0], ["Sr", "2d", "1/3", "2/3", 0.3109], ["Sc", "2d", "1/3", "2/3", 0.8385], ["Te", "1b", 0, 0, 0.5], ["O", "3e", 0.5, 0, 0], ["O", "6i", 0.1582, 0.8418, 0.6572]], "relaxed_in": "r²SCAN", "starting_structure": "a guess, made by putting other elements into another crystal's structure, and relaxing or resizing it with learned potentials"}, "values": {"band_gap_eV": 5.08, "gap_type": "indirect", "valence_top_at": "A", "conduction_bottom_at": "Γ", "least_direct_gap_eV": 5.16, "least_direct_gap_at": "Γ", "band_gap_with_spin_orbit_eV": 5.09, "least_direct_gap_with_spin_orbit_eV": 5.17}, "ground_state": {"method": "r²SCAN", "program": "dft", "energy_above_hull_meV_per_atom": 0, "band_gap_eV": 4.13, "band_gap_with_spin_orbit_eV": 4.13, "magnetic_order": "none"}, "notes_on_the_results": {"on_the_method": {"known_error": "In our tests on crystals other than halides to which it gave 4 to 6 eV, HSE06 missed 14 measured band gaps by 0.4 eV on average, nearly always too narrow, and 28 edges of absorption by as much, either way."}}, "run_times": {"this_property": ["HSE06 single point with band energies (15 atoms, 36 k-points, bands at 4 k-points): 15 s on 16 vCPUs (AMD EPYC).", "HSE06 single point (15 atoms, 18 k-points): 9 s on 16 vCPUs (AMD EPYC).", "HSE06+SOC single point (15 atoms, 18 k-points): 35 s on 16 vCPUs (AMD EPYC).", "Together these used 16 vCPU-minutes."]}}